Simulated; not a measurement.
{"property": "wetting of a surface by a metal: the energies of its first pseudomorphic layers", "metal": "Pd", "substrate": "Ag(110)", "series": ["Whole layers on Ag(110), by the metal", "Whole layers of Pd, by the substrate"], "slab": "The slab was cut from the bulk crystal, and its lowest 3 atoms are held. Its cell has 11 atoms.", "method": "Plane-wave PAW DFT, with a dipole correction, a 17×12 k-mesh shifted off Γ and 0.15 eV of Gaussian smearing, from which the energies are extrapolated to none. r²SCAN+rVV10 (cutoff 450 eV) chose the structures. PBEsol (420 eV), rev-vdW-DF2 (420 eV) and RPBE (420 eV) relaxed those again wherever they give a value, with no wider search. Each of these has its own lattice constant. In the DFT code each final energy had a search for lower electronic states with collinear spins, which doesn't try every magnetic order. There is no spin–orbit, zero-point or thermal term, and no vibrations were calculated. The free atom is in each method's lowest state, which needn't be the real atom's.", "search": "Each layer has one atom in the face's smallest cell. It was relaxed from each deep hollow of the best stack so far. The stacks of two and three were also built whole on the clean slab, with each layer in either of its two deepest places, and relaxed. Each method then relaxed the best again from a shifted start with no symmetry, while the other places may be saddles. The buried layer began as the first, with its atom and the substrate's top one swapped. The face's smallest cell allows nothing with a longer period, such as a slightly denser or looser layer, a dislocation, a ripple, or an alloy or antiferromagnetic order within a layer, any of which could lie lower. The clean face is unreconstructed too, which favours wetting where the real one reconstructs.", "definitions": "A layer's energy is the best stack's with it less the best without it, for each atom, over the unstrained bulk metal. If the first is negative, a whole layer is lower than large islands on this bare surface, so the metal wets it in equilibrium. If it's positive, this pseudomorphic layer alone doesn't wet.", "known_errors": "This method missed our own mark against measurements. In r²SCAN+rVV10 the first layer's sign gave the observed growth in 29 of 35 pairs, and wrongly said 'wets' in 1 and 'does not wet' in 5, while guessing that metals alone are wetted gets 29. Most of the latter misses are cobalt's. Real growth needn't be in equilibrium, and no nitride or carbide was among those pairs. On twelve of their own faces, metals' layers, which should be zero, were within 0.04 eV of it (about 1% of their cohesive energies). The smallest cell can hold a layer that isn't stable. ", "doubts": ["Bulk Pd is magnetic in r²SCAN+rVV10 and RPBE, which the real metal isn't."], "layers'_energies_over_the_bulk_metal_eV": {"layer 1": {"r²SCAN+rVV10": 0.27, "PBEsol": 0.33, "rev-vdW-DF2": 0.31, "RPBE": 0.25}, "layer 2": {"r²SCAN+rVV10": 0.18, "PBEsol": 0.15, "rev-vdW-DF2": 0.16, "RPBE": 0.18}, "layer 3": {"r²SCAN+rVV10": 0.07, "PBEsol": 0.08, "rev-vdW-DF2": 0.08, "RPBE": 0.08}}, "agreement_on_the_sign": {"layer 1": "all 4 methods agree", "layer 2": "all 4 methods agree", "layer 3": "all 4 methods agree"}, "first_layer's_change_of_the_surface_energy_J_per_m2": {"r²SCAN+rVV10": 0.36, "PBEsol": 0.46, "rev-vdW-DF2": 0.41, "RPBE": 0.31}, "first_layer's_binding_against_free_atoms_eV": {"r²SCAN+rVV10": 4.17, "PBEsol": 4.11, "rev-vdW-DF2": 3.72, "RPBE": 2.85}, "first_layer_buried_under_the_substrate's_top_layer_over_lying_on_it_eV": {"r²SCAN+rVV10": -0.37, "PBEsol": -0.38, "rev-vdW-DF2": -0.37, "RPBE": -0.31}, "free_atom's_unpaired_electrons": {"r²SCAN+rVV10": 0.0, "PBEsol": 0.0, "rev-vdW-DF2": 0.0, "RPBE": 0.0}, "bulk_metal_cohesive_energy_eV": {"r²SCAN+rVV10": 4.44, "PBEsol": 4.44, "rev-vdW-DF2": 4.02, "RPBE": 3.09}, "in_r²SCAN+rVV10": {"surface_cell_ang": [[2.883, 0.0], [0.0, 4.077]], "bulk_metal": "fcc, with a = 3.890 Å", "principal_strains_of_the_layers_percent": {"against its own fcc (110)": [4.8, 4.8]}, "clean_slab": {"work_function_eV": 4.12}, "with 1 layer": {"neighbours_beneath_from_the_first_layer_up": ["1 Ag at 2.68 Å and 4 Ag at 2.75 Å, and straight above Ag at a depth of 2.68 Å"], "bader_charges_from_the_first_layer_up_e": [-0.15], "Hirshfeld_moments_from_the_first_layer_up_muB": [0.0], "top_layer's_d_band_centre_within_-10_to_8_eV_of_the_Fermi_level_eV": -1.45, "work_function_eV": 4.67, "atoms_ang": ["Ag 0.000 0.000 2.000", "Ag 1.441 2.038 3.441", "Ag 0.000 0.000 4.883", "Ag 1.441 2.038 6.325", "Ag 0.000 0.000 7.760", "Ag 1.441 2.038 9.209", "Ag 0.000 0.000 10.640", "Ag 1.441 2.038 12.091", "Ag 0.000 0.000 13.523", "Ag 1.441 2.038 14.941", "Ag 0.000 0.000 16.463", "Pd 1.441 2.038 17.625"]}, "with 2 layers": {"neighbours_beneath_from_the_first_layer_up": ["1 Ag at 2.87 Å, 2 Ag at 2.91 Å and 2 Ag at 2.92 Å, and straight above Ag at a depth of 2.87 Å", "1 Ag at 2.63 Å and 4 Pd at 2.74 Å, and straight above Ag at a depth of 2.63 Å"], "bader_charges_from_the_first_layer_up_e": [-0.1, -0.05], "Hirshfeld_moments_from_the_first_layer_up_muB": [0.0, 0.0], "top_layer's_d_band_centre_within_-10_to_8_eV_of_the_Fermi_level_eV": -1.52, "work_function_eV": 5.03, "atoms_ang": ["Ag 0.000 0.000 2.000", "Ag 1.441 2.038 3.441", "Ag 0.000 0.000 4.883", "Ag 1.443 2.038 6.324", "Ag 0.003 0.000 7.773", "Ag 1.446 2.038 9.211", "Ag 0.006 0.000 10.662", "Ag 1.449 2.038 12.102", "Ag 0.009 0.000 13.540", "Ag 1.453 2.038 14.999", "Ag 0.013 0.000 16.366", "Pd 1.458 2.038 17.871", "Pd 2.901 4.077 18.992"]}, "with 3 layers": {"neighbours_beneath_from_the_first_layer_up": ["1 Ag at 2.77 Å and 4 Ag at 2.83 Å, and straight above Ag at a depth of 2.77 Å", "1 Ag at 2.77 Å and 4 Pd at 2.88 Å, and straight above Ag at a depth of 2.77 Å", "1 Pd at 2.58 Å and 4 Pd at 2.75 Å, and straight above Pd at a depth of 2.58 Å"], "bader_charges_from_the_first_layer_up_e": [-0.08, -0.03, -0.02], "Hirshfeld_moments_from_the_first_layer_up_muB": [0.15, 0.29, 0.38], "top_layer's_d_band_centre_within_-10_to_8_eV_of_the_Fermi_level_eV": -1.65, "work_function_eV": 4.82, "atoms_ang": ["Ag 0.000 0.000 2.000", "Ag 1.441 2.038 3.441", "Ag 0.000 0.000 4.883", "Ag 1.441 2.038 6.325", "Ag 0.000 0.000 7.769", "Ag 1.441 2.038 9.208", "Ag -0.001 0.000 10.655", "Ag 1.440 2.038 12.093", "Ag -0.001 0.000 13.537", "Ag 1.440 2.038 14.968", "Ag -0.002 0.000 16.412", "Pd 1.440 2.038 17.740", "Pd 2.881 4.077 19.178", "Pd 4.323 6.116 20.325"]}, "with the buried layer": {"top_atoms_ang": ["Ag 0.000 0.000 13.548", "Ag 1.441 2.038 14.962", "Pd 0.000 0.000 16.386", "Ag 1.441 2.038 17.696"]}}, "run_times": ["r²SCAN+rVV10 relaxation of a bulk metal in the DFT code, 2 runs (1 atoms): 8 to 9 s each on 8 vCPUs (AMD EPYC).", "r²SCAN+rVV10 relaxation of a clean slab (11 atoms): 136 s on 16 vCPUs (AMD EPYC).", "r²SCAN+rVV10 relaxation of whole layers, with the search for lower states, in the DFT code, 16 runs (12 to 14 atoms): 206 to 5,251 s each on 8 vCPUs (AMD EPYC, AMD EPYC 9755, Intel Xeon).", "r²SCAN+rVV10 relaxation of whole layers from a shifted start, with no symmetry, in the DFT code, 5 runs (12 to 14 atoms): 96 to 334 s each on 8 vCPUs (AMD EPYC).", "PBEsol relaxation of a bulk metal in the DFT code, 2 runs (1 atoms): 7 to 8 s each on 8 vCPUs (AMD EPYC).", "PBEsol relaxation of a clean slab (11 atoms): 12 s on 16 vCPUs (AMD EPYC).", "PBEsol relaxation of whole layers, with the search for lower states, in the DFT code, 4 runs (12 to 14 atoms): 104 to 181 s each on 8 vCPUs (AMD EPYC).", "PBEsol relaxation of whole layers from a shifted start, with no symmetry, in the DFT code, 4 runs (12 to 14 atoms): 51 to 159 s each on 8 vCPUs (AMD EPYC).", "rev-vdW-DF2 relaxation of a bulk metal in the DFT code, 2 runs (1 atoms): 6 to 9 s each on 8 vCPUs (AMD EPYC).", "rev-vdW-DF2 relaxation of a clean slab (11 atoms): 14 s on 16 vCPUs (AMD EPYC).", "rev-vdW-DF2 relaxation of whole layers, with the search for lower states, in the DFT code, 4 runs (12 to 14 atoms): 110 to 198 s each on 8 vCPUs (AMD EPYC).", "rev-vdW-DF2 relaxation of whole layers from a shifted start, with no symmetry, in the DFT code, 4 runs (12 to 14 atoms): 68 to 112 s each on 8 vCPUs (AMD EPYC).", "RPBE relaxation of a bulk metal in the DFT code, 2 runs (1 atoms): 8 to 12 s each on 8 vCPUs (AMD EPYC).", "RPBE relaxation of a clean slab (11 atoms): 14 s on 16 vCPUs (AMD EPYC).", "RPBE relaxation of whole layers, with the search for lower states, in the DFT code, 4 runs (12 to 14 atoms): 101 to 309 s each on 8 vCPUs (AMD EPYC, Intel Xeon).", "RPBE relaxation of whole layers from a shifted start, with no symmetry, in the DFT code, 4 runs (12 to 14 atoms): 63 to 285 s each on 8 vCPUs (AMD EPYC).", "r²SCAN+rVV10 single point of a clean slab, with the search for lower states, in the DFT code (11 atoms): 84 s on 16 vCPUs (AMD EPYC).", "r²SCAN+rVV10 states of a free atom in the DFT code (1 atoms): 108 s on 8 vCPUs (AMD EPYC).", "PBEsol single point of a clean slab, with the search for lower states, in the DFT code (11 atoms): 49 s on 16 vCPUs (AMD EPYC).", "PBEsol states of a free atom in the DFT code (1 atoms): 14 s on 8 vCPUs (AMD EPYC).", "rev-vdW-DF2 single point of a clean slab, with the search for lower states, in the DFT code (11 atoms): 51 s on 16 vCPUs (AMD EPYC).", "rev-vdW-DF2 states of a free atom in the DFT code (1 atoms): 28 s on 8 vCPUs (AMD EPYC).", "RPBE single point of a clean slab, with the search for lower states, in the DFT code (11 atoms): 44 s on 16 vCPUs (AMD EPYC).", "RPBE states of a free atom in the DFT code (1 atoms): 18 s on 8 vCPUs (AMD EPYC)."]}